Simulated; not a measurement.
{"material": "P4/nmm LaCuOS(102) on P-4m2 AlInP₂(100) [zincblende (110)]", "family": "junctions of semiconductors and insulators", "design": {"substrate": "AlInP2", "film": "LaCuOS", "fit": 1}, "method": "One abrupt interface between two stoichiometric slabs in vacuum, at 0 K, with the film strained to the substrate. Indices are on the axes of each space group's standard setting. Each crystal was relaxed beforehand in r²SCAN+rVV10 in VASP. The learned potential PET-MAD ranked its faces and endings, and with D3 chose the arrangement, and but for magnetic metals and some other magnets set the film's thinning and inner displacements and each slab's far face, which DFT holds as they are. r²SCAN+rVV10 in our DFT code (PAW, 480 eV, dipole correction) relaxed up to 6 Å on each side of the interface, and the same atoms of each slab alone, for up to three pairs of endings. The values are those of the pair with the highest work of separation less the cost of its two cuts, which is the potential's less what the bare slabs gain in DFT. Band edges are those of the unstrained bulk crystals in HSE06, plus any spin–orbit shift from r²SCAN in VASP, lined up by the atoms' potentials in each slab's middle, and followed to the interface along any field there.", "check_against_measurements": {"summary": "The valence offsets were compared with published measurements on 103 pairs, whatever face was measured, and the conduction offsets on 40, many of them derived from measured gaps. They were 0.91 and 0.93 eV off (root mean square). Half of the valence offsets were within 0.38 eV, but 19 missed by over 1 eV, and the worst by 3.9 eV. Sorted afterwards, those with a face that is said to be made neutral by a partly filled plane, or with a warning of a field, did no better than predicting no change, and those with a gap of over 6 eV were about 1.2 eV off. The work and the dipole are unchecked. About a fifth of the library was added after this comparison: most of its magnets, ordered alloys and semimetals, every crystal of over 24 atoms, and those with Pr, Nd or a noble gas.", "properties": {"valence offset": {"bar": "missed, with a mean error in a change of 0.92 eV, against a bar of 0.35 and 1.76 for predicting no change", "least_change_taken_as_resolved": "0.95 eV"}, "conduction offset": {"bar": "missed, with a mean error in a change of 0.70 eV, against a bar of 0.35 and 1.42 for predicting no change", "least_change_taken_as_resolved": "0.95 eV"}}}, "warnings": ["Under this face, AlInP₂'s ordered cell has planes with unlike shares of In and Al, where a random alloy's are alike. So its bare levels and the values belong to this ordering and ending, and needn't be the alloy's.", "AlInP₂ is a small ordered cell, which stands for a crystal whose mixed atoms are usually disordered. Its gap and band edges may differ from a random one's by a few tenths of an eV.", "Nothing tests how far the two crystals would react in time, or whether this interface could be grown. Other faces, endings or oxygen contents can give very different values."], "substrate": {"formula": "AlInP2", "space_group": "P-4m2", "lattice_lengths_A": [4.0, 4.0, 5.688], "face": "(100)", "cells_in_the_ending": 1, "outer_planes_before_relaxing": "AlP, InP at 2.0 Å", "on_the_relaxed_bare_face": "each element's outermost atom lies at a depth of 0.0 Å for P, 0.7 Å for Al and 2.1 Å for In", "hse06_gap_eV": 2.19, "r2scan_rvv10_gap_without_spin_orbit_coupling_eV": 1.84, "spin_orbit_coupling_included": true, "bare_ionisation_energy_eV": 5.96, "bare_electron_affinity_eV": 3.77}, "film": {"formula": "LaCuOS", "space_group": "P4/nmm", "lattice_lengths_A": [3.965, 3.965, 8.464], "face": "(102)", "cells_in_the_ending": 1, "outer_planes_before_relaxing": "CuO, LaS at 0.6 Å, LaS at 0.9 Å, CuO at 1.4 Å", "on_the_relaxed_bare_face": "each element's outermost atom lies at a depth of 0.0 Å for O, 0.6 Å for Cu, 0.6 Å for S and 0.7 Å for La", "note": "The lattice lengths are the unstrained crystal's, and the bare levels the strained film's.", "hse06_gap_eV": 2.86, "r2scan_rvv10_gap_without_spin_orbit_coupling_eV": 1.91, "spin_orbit_coupling_included": true, "bare_ionisation_energy_eV": 4.61, "bare_electron_affinity_eV": 1.75}, "fit": "1 cell of LaCuOS(102) on 2 of AlInP₂(100), with [010] along [010], in 45.5 Å² and 96 atoms; the film is strained by +0.9% and −1.9% in the plane and +0.6% along its normal", "values": {"valence_offset_eV": -0.05, "conduction_offset_eV": 0.62, "work_of_separation_J_per_m2": 1.21, "shortest_distance_across_A": 1.8, "interface_dipole_eV": -1.4, "alignment": "between types I and II, as the two valence edges are nearly level"}, "standard_errors": {}, "definitions": {"valence_offset_eV": "The film's valence edge less the substrate's.", "conduction_offset_eV": "The film's conduction edge less the substrate's.", "work_of_separation_J_per_m2": "The energy to part the interface into two relaxed slabs, with the film still strained.", "shortest_distance_across_A": "The shortest distance between an atom of the substrate and one of the film.", "interface_dipole_eV": "How far joining raises the film's levels against the substrate's, from where a common vacuum level puts them."}, "search": ["the learned potential PET-MAD, with D3's dispersion, relaxed 32 placings of 2 pairs of endings, and has a work of separation of 1.17 J/m² for this one", "AlInP₂ ends, before relaxing and in one cell of its face, in AlP, InP at 2.0 Å", "LaCuOS ends, before relaxing and in one cell of its face, in CuO, LaS at 0.6 Å, LaS at 0.9 Å, CuO at 1.4 Å", "AlInP₂'s indices are on its ordered cell's axes, and its (100) is the (110) face of its parent zincblende"], "other_endings": ["in the same DFT with AlInP₂ ending in InP, AlP at 2.0 Å, which ranks 0.27 J/m² behind: valence offset +0.20 eV, conduction offset +0.87 eV, dipole −0.97 eV and work of separation 0.94 J/m², with a bare ionisation energy of 5.78 eV for AlInP₂ and O–In nearest across (its joined cell's furthest atom, of Cu, moved 0.42 Å)"], "bonding": "shortest distance across 1.80 Å (O–Al, the film's atom first); contacts within 1.17 times their covalent radii and 0.7 Å of both atoms' shortest: O–Al 2.2 per nm² at 1.80 Å, La–P 6.6 per nm² at 3.23–3.31 Å", "structure": {"cell_A": [[4.0, 0.0, 0.0], [0.0, 11.376, 0.0], [0.0, 0.0, 53.76]], "symbols": "In P Al P In P Al P In P Al P In P Al P In P Al P In P Al P In P Al P In P Al P In P Al P In P Al P Cu O S La La S Cu O Cu O S La La S Cu O Cu O S La La S Cu O Cu O S La La S Cu O Cu O S La La S Cu O Cu O S La La S Cu O Cu O S La La S Cu O", "substrate_atoms": 40, "positions_from_the_learned_potential_A": [[3.99, 10.95, 7.9], [1.99, 3.94, 7.31], [2.0, 2.82, 9.4], [4.0, 1.53, 9.45], [0.0, 11.36, 11.49], [2.0, 4.11, 11.44], [2.0, 2.84, 13.46], [0.0, 1.55, 13.46], [0.0, 0.0, 15.46], [2.0, 4.14, 15.46], [2.0, 2.84, 17.46], [0.0, 1.55, 17.46], [0.0, 0.0, 19.46], [2.0, 4.14, 19.46], [1.99, 2.88, 21.47], [3.99, 1.6, 21.43], [4.0, 0.03, 23.39], [1.99, 4.12, 23.52], [1.99, 2.47, 25.22], [3.99, 1.29, 25.59], [3.99, 5.27, 7.9], [1.99, 9.63, 7.31], [2.0, 8.51, 9.4], [4.0, 7.22, 9.45], [0.0, 5.67, 11.49], [2.0, 9.79, 11.44], [2.0, 8.53, 13.46], [0.0, 7.24, 13.46], [0.0, 5.69, 15.46], [2.0, 9.83, 15.46], [2.0, 8.53, 17.46], [0.0, 7.24, 17.46], [0.0, 5.69, 19.46], [2.0, 9.83, 19.46], [2.0, 8.48, 21.43], [4.0, 7.18, 21.5], [3.99, 5.7, 23.6], [2.0, 9.88, 23.32], [2.0, 8.65, 25.32], [4.0, 7.3, 25.54], [0.01, 9.26, 45.86], [0.01, 3.44, 46.45], [0.0, 0.16, 45.83], [0.0, 5.65, 45.74], [2.0, 2.52, 45.67], [2.01, 8.16, 45.58], [2.0, 10.59, 44.84], [2.0, 4.74, 44.96], [0.0, 0.42, 43.5], [0.0, 6.06, 43.48], [0.01, 2.72, 42.97], [0.0, 8.35, 42.88], [2.0, 5.15, 42.6], [2.01, 10.81, 42.5], [2.01, 1.75, 42.06], [2.0, 7.41, 42.04], [0.0, 3.05, 40.61], [0.0, 8.75, 40.59], [0.0, 5.37, 40.06], [0.0, 11.01, 40.0], [2.0, 7.84, 39.73], [2.0, 2.11, 39.67], [2.0, 4.41, 39.13], [2.0, 10.1, 39.14], [0.0, 5.71, 37.7], [0.0, 0.03, 37.68], [0.0, 8.02, 37.15], [0.0, 2.29, 37.09], [2.0, 10.5, 36.82], [2.0, 4.76, 36.76], [2.0, 7.07, 36.22], [2.0, 1.38, 36.23], [0.0, 8.37, 34.78], [0.0, 2.69, 34.77], [0.0, 10.68, 34.24], [0.0, 4.95, 34.17], [2.0, 1.79, 33.91], [2.0, 7.42, 33.85], [2.0, 9.73, 33.31], [2.0, 4.04, 33.32], [0.01, 10.97, 31.86], [0.0, 5.38, 31.84], [0.0, 1.97, 31.51], [0.0, 7.64, 31.18], [2.0, 4.42, 31.04], [2.01, 9.99, 30.91], [2.0, 0.94, 30.65], [2.0, 6.68, 30.31], [0.0, 2.18, 29.2], [0.0, 8.13, 28.8], [0.02, 4.47, 28.32], [4.0, 10.34, 27.99], [2.0, 7.01, 28.04], [2.0, 1.19, 28.34], [2.02, 3.43, 27.89], [2.0, 9.43, 26.94]], "relaxed_positions_A": [[3.99, 10.95, 7.9], [1.99, 3.94, 7.31], [2.0, 2.82, 9.4], [4.0, 1.53, 9.45], [0.0, 11.36, 11.49], [2.0, 4.11, 11.44], [2.0, 2.84, 13.46], [0.0, 1.55, 13.46], [0.0, 0.0, 15.46], [2.0, 4.14, 15.46], [2.0, 2.84, 17.46], [0.0, 1.55, 17.46], [0.0, 0.0, 19.46], [2.0, 4.14, 19.46], [2.0, 2.88, 21.47], [4.0, 1.59, 21.43], [4.0, 0.01, 23.39], [2.0, 4.11, 23.54], [2.0, 2.38, 25.17], [4.0, 1.24, 25.61], [3.99, 5.27, 7.9], [1.99, 9.63, 7.31], [2.0, 8.51, 9.4], [4.0, 7.22, 9.45], [0.0, 5.67, 11.49], [2.0, 9.79, 11.44], [2.0, 8.53, 13.46], [0.0, 7.24, 13.46], [0.0, 5.69, 15.46], [2.0, 9.83, 15.46], [2.0, 8.53, 17.46], [0.0, 7.24, 17.46], [0.0, 5.69, 19.46], [2.0, 9.83, 19.46], [2.0, 8.47, 21.43], [4.0, 7.16, 21.51], [4.0, 5.69, 23.63], [2.0, 9.86, 23.34], [2.0, 8.65, 25.34], [4.0, 7.3, 25.57], [0.01, 9.28, 45.93], [0.01, 3.46, 46.51], [0.0, 0.18, 45.9], [0.0, 5.67, 45.8], [2.0, 2.54, 45.74], [2.01, 8.18, 45.64], [2.0, 10.61, 44.9], [2.0, 4.76, 45.02], [0.0, 0.44, 43.56], [0.0, 6.08, 43.55], [0.01, 2.74, 43.03], [0.0, 8.37, 42.94], [2.0, 5.17, 42.67], [2.01, 10.83, 42.57], [2.01, 1.77, 42.12], [2.0, 7.43, 42.11], [0.0, 3.07, 40.67], [0.0, 8.77, 40.65], [0.0, 5.39, 40.13], [0.0, 11.03, 40.06], [2.0, 7.86, 39.8], [2.0, 2.13, 39.73], [2.0, 4.43, 39.19], [2.0, 10.12, 39.21], [0.0, 5.73, 37.76], [0.0, 0.05, 37.74], [0.0, 8.04, 37.22], [0.0, 2.31, 37.15], [2.0, 10.52, 36.89], [2.0, 4.78, 36.82], [2.0, 7.09, 36.28], [2.0, 1.4, 36.3], [0.0, 8.39, 34.85], [0.0, 2.71, 34.83], [0.0, 10.7, 34.31], [0.0, 4.97, 34.24], [2.0, 1.81, 33.98], [2.0, 7.44, 33.91], [2.0, 9.75, 33.37], [2.0, 4.06, 33.38], [0.0, 11.01, 31.91], [0.0, 5.41, 31.9], [0.0, 1.99, 31.54], [0.0, 7.67, 31.23], [2.0, 4.45, 31.1], [2.0, 10.03, 30.96], [2.0, 0.95, 30.62], [2.0, 6.71, 30.37], [0.0, 2.18, 29.22], [0.0, 8.15, 28.83], [0.0, 4.51, 28.37], [4.0, 10.34, 28.02], [2.0, 7.0, 28.09], [2.0, 1.23, 28.33], [2.0, 3.49, 27.98], [2.0, 9.45, 26.95]], "largest_force_eV_per_A": 0.038}, "run_times": ["structure search with the learned potential PET-MAD and D3 (96 atoms): 185 s on 16 vCPUs (AMD EPYC).", "r²SCAN+rVV10 potentials and edges of a bulk crystal in our DFT code, 2 runs (4 to 8 atoms): 4 to 5 s each on 16 vCPUs (AMD EPYC).", "HSE06 band edges of a bulk crystal in our DFT code, 2 runs (4 to 8 atoms): 7 to 9 s each on 16 vCPUs (AMD EPYC).", "r²SCAN+rVV10 relaxation of a slab in our DFT code, 5 runs (40 to 96 atoms): 49 to 286 s each on 16 vCPUs (AMD EPYC, Intel Xeon).", "r²SCAN+rVV10 single point of a slab in our DFT code, 5 runs (40 to 96 atoms): 13 to 187 s each on 16 vCPUs (AMD EPYC, Intel Xeon)."]}